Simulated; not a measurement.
{"material": "Pbcn CaNb₂O₆(010) on P4₂/nmc ZrO₂(001)", "family": "junctions of semiconductors and insulators", "design": {"substrate": "ZrO2 P4_2/nmc", "film": "CaNb2O6", "fit": 1}, "method": "One abrupt interface between two stoichiometric slabs in vacuum, at 0 K, with the film strained to the substrate. Indices are on the axes of each space group's standard setting. Each crystal was relaxed beforehand in r²SCAN+rVV10 in VASP. The learned potential PET-MAD ranked its faces and endings, and with D3 chose the arrangement, and but for magnetic metals and some other magnets set the film's thinning and inner displacements and each slab's far face, which DFT holds as they are. r²SCAN+rVV10 in our DFT code (PAW, 480 eV, dipole correction) relaxed up to 6 Å on each side of the interface, and the same atoms of each slab alone, for up to three pairs of endings. The values are those of the pair with the highest work of separation less the cost of its two cuts, which is the potential's less what the bare slabs gain in DFT. Band edges are those of the unstrained bulk crystals in HSE06, plus any spin–orbit shift from r²SCAN in VASP, lined up by the atoms' potentials in each slab's middle, and followed to the interface along any field there.", "check_against_measurements": {"summary": "The valence offsets were compared with published measurements on 103 pairs, whatever face was measured, and the conduction offsets on 40, many of them derived from measured gaps. They were 0.91 and 0.93 eV off (root mean square). Half of the valence offsets were within 0.38 eV, but 19 missed by over 1 eV, and the worst by 3.9 eV. Sorted afterwards, those with a face that is said to be made neutral by a partly filled plane, or with a warning of a field, did no better than predicting no change, and those with a gap of over 6 eV were about 1.2 eV off. The work and the dipole are unchecked. About a fifth of the library was added after this comparison: most of its magnets, ordered alloys and semimetals, every crystal of over 24 atoms, and those with Pr, Nd or a noble gas.", "properties": {"valence offset": {"bar": "missed, with a mean error in a change of 0.92 eV, against a bar of 0.35 and 1.76 for predicting no change", "least_change_taken_as_resolved": "0.95 eV"}, "conduction offset": {"bar": "missed, with a mean error in a change of 0.70 eV, against a bar of 0.35 and 1.42 for predicting no change", "least_change_taken_as_resolved": "0.95 eV"}}}, "warnings": ["Only those faces of CaNb₂O₆ that have small cells were tried, so it may have one of lower energy.", "Nothing tests how far the two crystals would react in time, or whether this interface could be grown. Other faces, endings or oxygen contents can give very different values."], "caution": "Some of these results are doubtful; see the notes after them.", "substrate": {"formula": "ZrO2", "space_group": "P4_2/nmc", "lattice_lengths_A": [3.596, 3.596, 5.201], "face": "(001)", "cells_in_the_ending": 1, "outer_planes_before_relaxing": "O, Zr at 1.0 Å, O at 2.1 Å, O at 2.6 Å", "on_the_relaxed_bare_face": "each element's outermost atom lies at a depth of 0.0 Å for O and 1.0 Å for Zr", "hse06_gap_eV": 5.69, "r2scan_rvv10_gap_without_spin_orbit_coupling_eV": 4.58, "spin_orbit_coupling_included": true, "bare_ionisation_energy_eV": 9.29, "bare_electron_affinity_eV": 3.6}, "film": {"formula": "CaNb2O6", "space_group": "Pbcn", "lattice_lengths_A": [14.981, 5.737, 5.206], "face": "(010)", "cells_in_the_ending": 1, "outer_planes_before_relaxing": "O₄, Nb₂O₂ at 0.5 Å, Ca₂ at 1.0 Å, Nb₂O₂ at 1.5 Å", "on_the_relaxed_bare_face": "each element's outermost atom lies at a depth of 0.0 Å for O, 0.8 Å for Ca and 1.2 Å for Nb", "note": "The lattice lengths are the unstrained crystal's, and the bare levels the strained film's.", "hse06_gap_eV": 5.28, "r2scan_rvv10_gap_without_spin_orbit_coupling_eV": 4.18, "spin_orbit_coupling_included": true, "bare_ionisation_energy_eV": 8.57, "bare_electron_affinity_eV": 3.28}, "fit": "1 cell of CaNb₂O₆(010) on 6 of ZrO₂(001), with [001] along [110], in 77.6 Å² and 252 atoms; the film is strained by +1.8% and −2.3% in the plane and +0.3% along its normal", "values": {"valence_offset_eV": -0.07, "conduction_offset_eV": -0.48, "work_of_separation_J_per_m2": 2.38, "shortest_distance_across_A": 2.08, "interface_dipole_eV": -0.79, "alignment": "between types I and II, as the two valence edges are nearly level"}, "standard_errors": {}, "definitions": {"valence_offset_eV": "The film's valence edge less the substrate's.", "conduction_offset_eV": "The film's conduction edge less the substrate's.", "work_of_separation_J_per_m2": "The energy to part the interface into two relaxed slabs, with the film still strained.", "shortest_distance_across_A": "The shortest distance between an atom of the substrate and one of the film.", "interface_dipole_eV": "How far joining raises the film's levels against the substrate's, from where a common vacuum level puts them."}, "search": ["the learned potential PET-MAD, with D3's dispersion, relaxed 32 placings, and has a work of separation of 2.38 J/m² for this one", "ZrO₂ ends, before relaxing and in one cell of its face, in O, Zr at 1.0 Å, O at 2.1 Å, O at 2.6 Å", "CaNb₂O₆ ends, before relaxing and in one cell of its face, in O₄, Nb₂O₂ at 0.5 Å, Ca₂ at 1.0 Å, Nb₂O₂ at 1.5 Å"], "other_endings": [], "bonding": "shortest distance across 2.08 Å (Nb–O, the film's atom first); contacts within 1.17 times their covalent radii and 0.7 Å of both atoms' shortest: Nb–O 5.2 per nm² at 2.08–2.16 Å, O–Zr 12.9 per nm² at 2.29–2.51 Å, Ca–O 5.2 per nm² at 2.34–2.68 Å", "structure": {"cell_A": [[3.596, 3.596, 0.0], [-10.788, 10.788, 0.0], [0.0, 0.0, 51.2]], "symbols": "O Zr O O Zr O O Zr O O Zr O O Zr O O Zr O O Zr O O Zr O O Zr O O Zr O O Zr O O Zr O O Zr O O Zr O O Zr O O Zr O O Zr O O Zr O O Zr O O Zr O O Zr O O Zr O O Zr O O Zr O O Zr O O Zr O O Zr O O Zr O O Zr O O Zr O O Zr O O Zr O O Zr O O Zr O O Zr O O Zr O O Zr O O Zr O O Zr O O Zr O O Zr O O Zr O O O O O O O Nb Nb Ca Ca Nb Nb O O O O O O O O O O O O Nb Nb Ca Ca Nb Nb O O O O O O O O O O O O Nb Nb Ca Ca Nb Nb O O O O O O O O O O O O Nb Nb Ca Ca Nb Nb O O O O O O O O O O O O Nb Nb Ca Ca Nb Nb O O O O O O O O O O O O Nb Nb Ca Ca Nb Nb O O O O O O O O O O O O Nb Nb Ca Ca Nb Nb O O O O O O", "substrate_atoms": 126, "positions_from_the_learned_potential_A": [[-5.41, 7.2, 6.77], [-5.41, 9.0, 7.72], [-7.21, 9.0, 8.66], [-5.41, 7.2, 9.39], [-3.61, 10.79, 10.36], [-7.2, 8.99, 11.37], [-5.4, 7.19, 11.97], [-5.39, 8.99, 12.98], [-7.19, 8.99, 14.02], [-5.39, 7.19, 14.54], [-7.19, 7.19, 15.58], [-7.19, 8.99, 16.62], [-5.39, 7.19, 17.14], [-5.39, 8.99, 18.18], [-7.19, 9.04, 19.19], [-5.38, 7.2, 19.75], [-3.59, 10.78, 20.74], [-7.25, 8.97, 21.74], [-5.33, 7.26, 22.37], [-5.29, 8.98, 23.48], [-7.1, 8.74, 24.37], [-5.41, 10.8, 6.77], [-5.41, 12.59, 7.72], [-7.21, 12.6, 8.66], [-5.41, 10.8, 9.39], [-7.21, 10.79, 10.36], [-7.2, 12.59, 11.37], [-5.4, 10.79, 11.97], [-5.39, 12.59, 12.98], [-7.19, 12.59, 14.02], [-5.39, 10.79, 14.54], [-7.19, 10.79, 15.58], [-7.19, 12.59, 16.62], [-5.39, 10.79, 17.14], [-5.39, 12.59, 18.18], [-7.2, 12.62, 19.2], [-5.39, 10.83, 19.75], [-7.18, 10.82, 20.83], [-7.06, 12.68, 21.8], [-5.41, 10.72, 22.38], [-8.78, 8.93, 23.32], [-6.86, 13.08, 24.32], [-1.82, 3.6, 6.77], [-1.81, 5.4, 7.72], [-3.61, 5.4, 8.66], [-1.81, 3.6, 9.39], [-0.02, 7.19, 10.36], [-3.6, 5.4, 11.37], [-1.8, 3.6, 11.97], [-1.8, 5.39, 12.98], [-3.6, 5.39, 14.02], [-1.8, 3.6, 14.54], [-3.6, 3.6, 15.58], [-3.6, 5.39, 16.62], [-1.8, 3.6, 17.14], [-1.8, 5.39, 18.18], [-3.59, 5.41, 19.19], [-1.79, 3.58, 19.76], [0.02, 7.12, 20.79], [-3.7, 5.32, 21.76], [-1.86, 3.5, 22.38], [-1.86, 5.28, 23.44], [-3.73, 4.9, 24.28], [-1.82, 7.2, 6.77], [-1.81, 9.0, 7.72], [-3.61, 9.0, 8.66], [-1.81, 7.2, 9.39], [-3.61, 7.19, 10.36], [-3.6, 8.99, 11.37], [-1.8, 7.19, 11.97], [-1.8, 8.99, 12.98], [-3.6, 8.99, 14.02], [-1.8, 7.19, 14.54], [-3.6, 7.19, 15.58], [-3.6, 8.99, 16.62], [-1.8, 7.19, 17.14], [-1.8, 8.99, 18.18], [-3.6, 9.01, 19.2], [-1.79, 7.2, 19.8], [-3.59, 7.16, 20.82], [-3.51, 9.01, 21.77], [-2.03, 7.12, 22.56], [-5.43, 5.44, 23.32], [-3.51, 9.24, 24.38], [-9.01, 10.8, 6.77], [1.78, 1.8, 7.72], [-0.02, 1.81, 8.66], [-9.01, 10.8, 9.39], [3.58, 3.6, 10.36], [-0.01, 1.8, 11.37], [-8.99, 10.79, 11.97], [1.8, 1.8, 12.98], [-0.0, 1.8, 14.02], [-8.99, 10.79, 14.54], [0.0, 0.0, 15.58], [-0.0, 1.8, 16.62], [-8.99, 10.79, 17.14], [1.8, 1.8, 18.18], [-0.01, 1.79, 19.21], [-8.99, 10.84, 19.83], [-0.04, 0.04, 20.76], [-0.02, 1.78, 21.84], [-8.68, 10.88, 22.57], [-8.69, 12.69, 23.51], [0.22, 1.75, 24.43], [1.78, 3.6, 6.77], [1.78, 5.4, 7.72], [-0.02, 5.4, 8.66], [1.78, 3.6, 9.39], [-0.02, 3.6, 10.36], [-0.01, 5.4, 11.37], [1.8, 3.6, 11.97], [1.8, 5.39, 12.98], [-0.0, 5.39, 14.02], [1.8, 3.6, 14.54], [-0.0, 3.6, 15.58], [-0.0, 5.39, 16.62], [1.8, 3.6, 17.14], [1.8, 5.39, 18.18], [0.0, 5.4, 19.21], [1.77, 3.6, 19.77], [-0.02, 3.57, 20.83], [-0.2, 5.36, 21.8], [1.77, 3.61, 22.41], [-1.64, 1.78, 23.51], [-0.01, 5.45, 24.38], [-3.45, 8.53, 44.42], [-7.13, 9.45, 44.43], [0.23, 5.87, 44.22], [-0.02, 1.32, 44.23], [-3.8, 5.27, 44.0], [-6.78, 12.71, 44.0], [-3.6, 7.11, 43.36], [-6.99, 10.86, 43.36], [0.1, 3.59, 43.5], [-7.09, 7.19, 43.31], [-0.01, 7.17, 43.04], [-10.57, 10.81, 43.05], [-1.91, 6.86, 42.49], [-8.67, 11.12, 42.49], [-5.09, 7.46, 42.4], [-5.5, 10.52, 42.4], [-1.82, 3.88, 42.39], [2.03, 3.31, 42.4], [0.2, 1.56, 41.52], [-0.0, 5.63, 41.51], [-7.48, 8.86, 41.43], [-3.1, 9.12, 41.42], [-6.81, 12.98, 41.14], [-3.77, 5.0, 41.14], [1.93, 1.93, 40.81], [-1.72, 5.26, 40.8], [-5.29, 8.99, 40.61], [-1.7, 1.8, 40.28], [-8.73, 9.16, 40.17], [-1.85, 8.83, 40.17], [-8.45, 11.14, 39.76], [-2.14, 6.84, 39.76], [1.56, 3.21, 39.61], [-1.36, 3.99, 39.61], [-5.43, 11.01, 39.44], [-5.15, 6.97, 39.44], [-3.34, 8.79, 38.66], [-7.24, 9.19, 38.66], [0.39, 5.79, 38.5], [-0.18, 1.4, 38.5], [-4.02, 5.04, 38.27], [-6.57, 12.95, 38.27], [-3.69, 7.04, 37.95], [-6.89, 10.94, 37.95], [0.11, 3.6, 37.76], [-7.09, 7.2, 37.47], [-0.05, 7.01, 37.27], [-10.53, 10.97, 37.27], [-2.06, 6.69, 36.95], [-8.52, 11.29, 36.95], [-4.9, 7.47, 36.71], [-5.68, 10.51, 36.71], [-1.89, 3.77, 36.57], [2.1, 3.43, 36.57], [0.31, 1.63, 35.78], [-0.1, 5.56, 35.78], [-7.48, 8.71, 35.63], [-3.1, 9.27, 35.63], [-6.72, 13.09, 35.4], [-3.86, 4.89, 35.4], [-8.73, 12.77, 35.08], [-1.85, 5.21, 35.08], [-5.29, 8.99, 34.88], [-1.69, 1.8, 34.59], [-8.69, 9.15, 34.39], [-1.89, 8.84, 34.39], [-8.37, 11.15, 34.07], [-2.21, 6.83, 34.07], [1.62, 3.2, 33.84], [-1.41, 4.0, 33.85], [-5.44, 10.99, 33.69], [-5.14, 6.99, 33.69], [-3.34, 8.79, 32.9], [-7.24, 9.19, 32.91], [0.39, 5.79, 32.75], [-0.18, 1.4, 32.75], [-4.02, 5.04, 32.52], [-6.57, 12.95, 32.52], [-3.69, 7.04, 32.2], [-6.89, 10.94, 32.2], [0.11, 3.6, 32.01], [-7.09, 7.2, 31.72], [-0.05, 7.01, 31.52], [-10.53, 10.97, 31.52], [-2.06, 6.69, 31.2], [-8.52, 11.29, 31.19], [-4.9, 7.47, 30.96], [-5.68, 10.51, 30.96], [-1.89, 3.77, 30.82], [2.1, 3.43, 30.81], [0.32, 1.64, 30.04], [-0.11, 5.56, 30.04], [-7.47, 8.71, 29.85], [-3.1, 9.27, 29.84], [-6.7, 13.09, 29.69], [-3.88, 4.89, 29.68], [-8.73, 12.77, 29.34], [-1.86, 5.21, 29.33], [-5.28, 8.98, 29.08], [-1.7, 1.81, 28.88], [-8.7, 9.17, 28.65], [-1.88, 8.81, 28.62], [-8.35, 11.17, 28.31], [-2.22, 6.81, 28.3], [1.64, 3.21, 28.11], [-1.42, 3.99, 28.11], [-5.36, 11.03, 27.86], [-5.22, 6.95, 27.84], [-3.4, 8.66, 27.13], [-7.19, 9.31, 27.14], [0.39, 5.79, 27.1], [-0.17, 1.43, 27.13], [-3.93, 5.0, 26.9], [-6.65, 12.99, 26.94], [-3.66, 6.93, 26.38], [-6.92, 11.04, 26.42], [0.1, 3.61, 26.33], [-7.09, 7.19, 26.12], [0.04, 6.98, 25.79], [0.17, 0.21, 25.86], [-1.99, 6.7, 25.41], [-8.6, 11.29, 25.45], [-4.94, 7.16, 25.08], [-5.66, 10.82, 25.1], [-1.78, 3.5, 25.03], [2.01, 3.7, 25.07]], "relaxed_positions_A": [[-5.41, 7.2, 6.77], [-5.41, 9.0, 7.72], [-7.21, 9.0, 8.66], [-5.41, 7.2, 9.39], [-3.61, 10.79, 10.36], [-7.2, 8.99, 11.37], [-5.4, 7.19, 11.97], [-5.39, 8.99, 12.98], [-7.19, 8.99, 14.02], [-5.39, 7.19, 14.54], [-7.19, 7.19, 15.58], [-7.19, 8.99, 16.62], [-5.39, 7.19, 17.14], [-5.39, 8.99, 18.18], [-7.19, 9.02, 19.2], [-5.38, 7.2, 19.74], [-3.59, 10.79, 20.74], [-7.21, 8.98, 21.75], [-5.32, 7.25, 22.37], [-5.29, 8.99, 23.47], [-7.09, 8.76, 24.37], [-5.41, 10.8, 6.77], [-5.41, 12.59, 7.72], [-7.21, 12.6, 8.66], [-5.41, 10.8, 9.39], [-7.21, 10.79, 10.36], [-7.2, 12.59, 11.37], [-5.4, 10.79, 11.97], [-5.39, 12.59, 12.98], [-7.19, 12.59, 14.02], [-5.39, 10.79, 14.54], [-7.19, 10.79, 15.58], [-7.19, 12.59, 16.62], [-5.39, 10.79, 17.14], [-5.39, 12.59, 18.18], [-7.2, 12.62, 19.21], [-5.39, 10.82, 19.75], [-7.18, 10.83, 20.83], [-7.05, 12.69, 21.81], [-5.38, 10.74, 22.37], [-8.76, 8.94, 23.32], [-6.86, 13.06, 24.33], [-1.82, 3.6, 6.77], [-1.81, 5.4, 7.72], [-3.61, 5.4, 8.66], [-1.81, 3.6, 9.39], [-0.02, 7.19, 10.36], [-3.6, 5.4, 11.37], [-1.8, 3.6, 11.97], [-1.8, 5.39, 12.98], [-3.6, 5.39, 14.02], [-1.8, 3.6, 14.54], [-3.6, 3.6, 15.58], [-3.6, 5.39, 16.62], [-1.8, 3.6, 17.14], [-1.8, 5.39, 18.18], [-3.59, 5.39, 19.2], [-1.8, 3.57, 19.75], [0.01, 7.12, 20.78], [-3.68, 5.32, 21.77], [-1.86, 3.49, 22.37], [-1.86, 5.27, 23.43], [-3.72, 4.92, 24.29], [-1.82, 7.2, 6.77], [-1.81, 9.0, 7.72], [-3.61, 9.0, 8.66], [-1.81, 7.2, 9.39], [-3.61, 7.19, 10.36], [-3.6, 8.99, 11.37], [-1.8, 7.19, 11.97], [-1.8, 8.99, 12.98], [-3.6, 8.99, 14.02], [-1.8, 7.19, 14.54], [-3.6, 7.19, 15.58], [-3.6, 8.99, 16.62], [-1.8, 7.19, 17.14], [-1.8, 8.99, 18.18], [-3.6, 9.01, 19.21], [-1.8, 7.19, 19.8], [-3.59, 7.16, 20.81], [-3.51, 9.02, 21.77], [-2.01, 7.12, 22.55], [-5.43, 5.44, 23.31], [-3.51, 9.23, 24.38], [-9.01, 10.8, 6.77], [1.78, 1.8, 7.72], [-0.02, 1.81, 8.66], [-9.01, 10.8, 9.39], [3.58, 3.6, 10.36], [-0.01, 1.8, 11.37], [-8.99, 10.79, 11.97], [1.8, 1.8, 12.98], [0.0, 1.8, 14.02], [-8.99, 10.79, 14.54], [0.0, 0.0, 15.58], [0.0, 1.8, 16.62], [-8.99, 10.79, 17.14], [1.8, 1.8, 18.18], [-0.01, 1.78, 19.22], [-8.98, 10.83, 19.83], [-0.04, 0.05, 20.76], [0.01, 1.78, 21.85], [-8.67, 10.88, 22.58], [-8.69, 12.7, 23.49], [0.23, 1.75, 24.43], [1.78, 3.6, 6.77], [1.78, 5.4, 7.72], [-0.02, 5.4, 8.66], [1.78, 3.6, 9.39], [-0.02, 3.6, 10.36], [-0.01, 5.4, 11.37], [1.8, 3.6, 11.97], [1.8, 5.39, 12.98], [0.0, 5.39, 14.02], [1.8, 3.6, 14.54], [0.0, 3.6, 15.58], [0.0, 5.39, 16.62], [1.8, 3.6, 17.14], [1.8, 5.39, 18.18], [0.0, 5.39, 19.21], [1.77, 3.59, 19.76], [-0.03, 3.57, 20.82], [-0.2, 5.35, 21.8], [1.79, 3.63, 22.4], [-1.64, 1.78, 23.51], [-0.0, 5.45, 24.37], [-3.45, 8.53, 44.43], [-7.13, 9.44, 44.43], [0.23, 5.86, 44.23], [-0.01, 1.32, 44.24], [-3.8, 5.26, 44.01], [-6.78, 12.7, 44.01], [-3.59, 7.11, 43.37], [-6.99, 10.86, 43.37], [0.1, 3.59, 43.51], [-7.09, 7.18, 43.32], [-0.01, 7.16, 43.05], [-10.57, 10.8, 43.05], [-1.91, 6.86, 42.5], [-8.67, 11.12, 42.5], [-5.09, 7.45, 42.4], [-5.49, 10.51, 42.41], [-1.82, 3.88, 42.39], [2.03, 3.3, 42.4], [0.21, 1.56, 41.52], [0.0, 5.63, 41.52], [-7.48, 8.85, 41.43], [-3.1, 9.12, 41.43], [-6.81, 12.98, 41.15], [-3.77, 4.99, 41.15], [1.93, 1.93, 40.82], [-1.72, 5.26, 40.81], [-5.29, 8.99, 40.61], [-1.69, 1.8, 40.29], [-8.73, 9.15, 40.17], [-1.85, 8.82, 40.17], [-8.45, 11.14, 39.76], [-2.14, 6.84, 39.76], [1.56, 3.2, 39.62], [-1.36, 3.98, 39.61], [-5.43, 11.01, 39.45], [-5.15, 6.97, 39.44], [-3.34, 8.79, 38.66], [-7.23, 9.19, 38.67], [0.39, 5.79, 38.51], [-0.18, 1.4, 38.51], [-4.01, 5.03, 38.28], [-6.57, 12.94, 38.28], [-3.69, 7.03, 37.96], [-6.89, 10.94, 37.96], [0.11, 3.59, 37.76], [-7.09, 7.19, 37.48], [-0.05, 7.01, 37.27], [-10.53, 10.97, 37.28], [-2.06, 6.68, 36.96], [-8.52, 11.29, 36.95], [-4.9, 7.47, 36.72], [-5.68, 10.5, 36.72], [-1.89, 3.76, 36.58], [2.1, 3.42, 36.57], [0.31, 1.63, 35.78], [-0.09, 5.56, 35.78], [-7.48, 8.71, 35.64], [-3.1, 9.26, 35.64], [-6.72, 13.08, 35.4], [-3.86, 4.88, 35.4], [-8.73, 12.77, 35.08], [-1.85, 5.21, 35.08], [-5.29, 8.99, 34.88], [-1.69, 1.8, 34.59], [-8.69, 9.14, 34.4], [-1.89, 8.83, 34.4], [-8.37, 11.14, 34.08], [-2.21, 6.83, 34.07], [1.62, 3.19, 33.85], [-1.41, 3.99, 33.85], [-5.44, 10.99, 33.69], [-5.14, 6.99, 33.69], [-3.34, 8.79, 32.91], [-7.23, 9.19, 32.91], [0.39, 5.79, 32.75], [-0.18, 1.4, 32.75], [-4.01, 5.03, 32.53], [-6.57, 12.94, 32.53], [-3.69, 7.03, 32.2], [-6.89, 10.94, 32.2], [0.11, 3.59, 32.01], [-7.09, 7.19, 31.72], [-0.05, 7.01, 31.52], [-10.53, 10.97, 31.52], [-2.06, 6.68, 31.2], [-8.52, 11.29, 31.2], [-4.9, 7.47, 30.96], [-5.68, 10.5, 30.97], [-1.89, 3.76, 30.82], [2.1, 3.42, 30.82], [0.32, 1.64, 30.04], [-0.11, 5.55, 30.04], [-7.47, 8.71, 29.86], [-3.1, 9.26, 29.84], [-6.7, 13.08, 29.7], [-3.87, 4.89, 29.68], [-8.72, 12.77, 29.34], [-1.86, 5.21, 29.33], [-5.28, 8.98, 29.08], [-1.7, 1.81, 28.89], [-8.7, 9.17, 28.65], [-1.87, 8.8, 28.62], [-8.37, 11.16, 28.32], [-2.2, 6.81, 28.31], [1.66, 3.21, 28.11], [-1.43, 3.99, 28.11], [-5.36, 11.02, 27.86], [-5.22, 6.95, 27.84], [-3.39, 8.66, 27.13], [-7.19, 9.3, 27.15], [0.39, 5.8, 27.09], [-0.16, 1.42, 27.13], [-3.91, 5.0, 26.91], [-6.66, 12.97, 26.94], [-3.66, 6.93, 26.37], [-6.91, 11.03, 26.41], [0.1, 3.61, 26.32], [-7.08, 7.19, 26.12], [0.04, 6.98, 25.78], [0.18, 0.21, 25.85], [-1.98, 6.71, 25.41], [-8.6, 11.27, 25.45], [-4.95, 7.15, 25.08], [-5.64, 10.82, 25.1], [-1.78, 3.51, 25.02], [2.02, 3.7, 25.06]], "largest_force_eV_per_A": 0.068}, "notes_on_the_results": {"warnings": ["Alone, the slab of ZrO₂ has rearranged, moving an atom of O by 1.9 Å. Its bare levels are that slab's, and the work is measured against it."]}, "run_times": ["structure search with the learned potential PET-MAD and D3 (252 atoms): 646 s on 16 vCPUs (Intel Xeon).", "r²SCAN+rVV10 potentials and edges of a bulk crystal in our DFT code, 2 runs (6 to 36 atoms): 4 to 12 s each on 16 vCPUs (AMD EPYC).", "HSE06 band edges of a bulk crystal in our DFT code (6 atoms): 6 s on 16 vCPUs (AMD EPYC).", "HSE06 band edges of a bulk crystal in our DFT code (36 atoms): 21 s on 60 vCPUs (AMD EPYC).", "r²SCAN+rVV10 relaxation of a slab in our DFT code, 3 runs (126 to 252 atoms): 180 to 1,085 s each on 16 vCPUs (AMD EPYC).", "r²SCAN+rVV10 single point of a slab in our DFT code, 3 runs (126 to 252 atoms): 57 to 332 s each on 16 vCPUs (AMD EPYC)."]}